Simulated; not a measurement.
{"title": "Electromigration through the bulk of TiSi2: activation energies and diffusion coefficients", "crystal": {"formula": "TiSi2", "structure": "C49", "space group": "Cmcm (63)", "r²SCAN conventional cell's edges in Å, and its angles": [3.527, 13.514, 3.565, 90.0, 90.0, 90.0]}, "method": "Plane-wave PAW DFT in our DFT code, in a periodic cell of 108 sites, at the perfect crystal's lattice at 0 K, with no spin–orbit coupling or zero-point energy. The learned potential PET-MAD proposed the starting structures, and gives none of the values. Structures and vibrations are r²SCAN's, without spin, with 0.25 eV of Gaussian smearing and k-points about 0.25 Å⁻¹ apart. Energies are single points on an interpolated mesh that is three times as fine, extrapolated from 0.15 eV of smearing to none, each with a search for lower electronic and magnetic states at 0.36 Å⁻¹. PBEsol and RPBE take those structures, scaled to their own volumes of the crystal. The smooth cutoff's middle is 360 eV in r²SCAN and 360 eV in the others. Each energy is corrected to zero pressure, by r²SCAN's stress and bulk modulus. Saddles are from climbing-image elastic bands, and each carrier counts only the lowest routes that were found.", "lab_check": "This method missed its lab check. The main method differed from the measured values of 12 energies of vacancies' formation and migration by 12% on average; 5 elements' activation energies of self-diffusion by 3% on average; 5 elements' diffusion coefficients at high temperatures by a factor of 6.9 on average (all too low); 7 tracers' activation energies in compounds by 27% on average (5 too high); and 4 tracers' diffusion coefficients in compounds by a factor of 110 on average (all too low). Those are in Al, Co, Cu, Mo, MoSi2, Ni2Si, Ni3Al, NiAl, TiAl and W, and we found no firm value for Ru, Rh or Ir. Only the compounds' tracers were outside our limits. Compounds were taken as exactly stoichiometric, though a slight excess of one element can move their energies by more than these misses.", "our_tests": "In r²SCAN, in five or six crystals of high symmetry, cells of over twice the size moved 24 single defects' formation energies by 2% on average (0.13 eV at most), and 10 vacancies' barriers by 2% (0.08 eV). One of those cells' 9 searches for an interstitial missed its lowest form, by 0.2 eV. Denser k-points moved such energies by under 1% on average, and prefactors by up to threefold. A second search, on another potential, repeated 20 of 20 defects' barriers, and VASP's single points differed on 13 by under 1% on average (0.04 eV at most). A search can still miss a lower form or route. ", "about": "A current moves atoms by biasing their diffusion, and this gives that diffusion through the bulk, from the listed carriers alone. Their walks' count of parallel paths can be threefold off. A narrow line's surfaces and boundaries are usually faster. An activation energy is the slope of an Arrhenius plot at 300 °C, and includes the carrier's formation. An element's D is its drift speed under a unit force on its atoms, times kT. It counts only net transport. Cycles that swap like atoms add nothing to it, so a tracer can diffuse many times faster, with a lower activation energy. The faster element's drift first changes the composition, while a void needs whole formula units to leave, whose D is that with the composition kept. The divacancy has one vacancy of each element, and an antisite's vacancy is on the sites that the antisite has joined. Defects are dilute and in equilibrium, which a real film may be far from at 400 °C or less. All methods take their entropies from r²SCAN's classical harmonic vibrations, with any under 1.0 THz raised to that, and with an even thermal expansion to first order. Electrons' and spins' entropies are left out. A compound's formation energies are effective ones: the slope of the Arrhenius plot of a defect's number at 300 °C, at a fixed composition, which is about zero for the defect that holds an excess. An excess of either element is held in solution, though a real crystal may shed it as another phase. The temperatures stand for a working chip, an accelerated test and the hottest step in making its wiring, at zero pressure. The current's force isn't calculated here.", "carriers that rest as other defects, in r²SCAN": {"Ti interstitial": "Ti on Si's site and Si interstitial"}, "by composition": {"stoichiometric": {"along a": {"each carrier's activation energy at its limiting saddle, eV": {"Si vacancy": {"r²SCAN": 1.85, "PBEsol": 1.72, "RPBE": 1.6}, "Ti vacancy": {"r²SCAN": 5.13, "PBEsol": 5.07, "RPBE": 4.56}, "divacancy": {"r²SCAN": 4.18, "PBEsol": 4.36, "RPBE": 3.78}, "Si interstitial": {"r²SCAN": 5.07, "PBEsol": 5.23, "RPBE": 4.77}, "Ti interstitial": {"r²SCAN": 7.21, "PBEsol": 7.03, "RPBE": 6.58}}, "Si": {"set mainly, in r²SCAN at 300 °C, by the": "Si vacancy", "activation energy, eV": {"r²SCAN": 1.85, "PBEsol": 1.72, "RPBE": 1.6, "spread": "0.25 eV, or 14% of their mean size"}, "r²SCAN prefactor, cm²/s": 0.05, "r²SCAN activation volume, in atoms' volumes": 0.64, "log10 of D, in cm²/s": {"100 °C": {"r²SCAN": -26.3, "PBEsol": -24.6, "RPBE": -23.0, "spread": 3.3}, "300 °C": {"r²SCAN": -17.6, "PBEsol": -16.5, "RPBE": -15.4, "spread": 2.2}, "400 °C": {"r²SCAN": -15.2, "PBEsol": -14.3, "RPBE": -13.3, "spread": 1.9}}}, "Ti": {"set mainly, in r²SCAN at 300 °C, by the": "divacancy", "activation energy, eV": {"r²SCAN": 4.2, "PBEsol": 4.38, "RPBE": 3.79, "spread": "0.58 eV, or 14% of their mean size"}, "r²SCAN prefactor, cm²/s": 4.0, "r²SCAN activation volume, in atoms' volumes": 1.61, "log10 of D, in cm²/s": {"100 °C": {"r²SCAN": -56.1, "PBEsol": -58.4, "RPBE": -50.5, "spread": 7.9}, "300 °C": {"r²SCAN": -36.3, "PBEsol": -37.8, "RPBE": -32.7, "spread": 5.1}, "400 °C": {"r²SCAN": -30.8, "PBEsol": -32.0, "RPBE": -27.7, "spread": 4.3}}}, "whole formula units": {"set mainly, in r²SCAN at 300 °C, by the": "divacancy", "activation energy, eV": {"r²SCAN": 4.2, "PBEsol": 4.38, "RPBE": 3.79, "spread": "0.58 eV, or 14% of their mean size"}, "r²SCAN prefactor, cm²/s": 10.0, "r²SCAN activation volume, in atoms' volumes": 1.61, "log10 of D, in cm²/s": {"100 °C": {"r²SCAN": -55.6, "PBEsol": -57.9, "RPBE": -50.1, "spread": 7.8}, "300 °C": {"r²SCAN": -35.8, "PBEsol": -37.3, "RPBE": -32.2, "spread": 5.1}, "400 °C": {"r²SCAN": -30.3, "PBEsol": -31.6, "RPBE": -27.2, "spread": 4.4}}}}, "along b": {"each carrier's activation energy at its limiting saddle, eV": {"Si vacancy": {"r²SCAN": 2.67, "PBEsol": 2.74, "RPBE": 2.42}, "Ti vacancy": {"r²SCAN": 7.53, "PBEsol": 7.89, "RPBE": 6.94}, "divacancy": {"r²SCAN": 5.12, "PBEsol": 5.28, "RPBE": 4.62}, "Si interstitial": {"r²SCAN": 5.71, "PBEsol": 5.8, "RPBE": 5.37}, "Ti interstitial": {"r²SCAN": 8.48, "PBEsol": 8.17, "RPBE": 7.82}}, "Si": {"set mainly, in r²SCAN at 300 °C, by the": "Si vacancy", "activation energy, eV": {"r²SCAN": 2.68, "PBEsol": 2.75, "RPBE": 2.43, "spread": "0.32 eV, or 12% of their mean size"}, "r²SCAN prefactor, cm²/s": 0.3, "r²SCAN activation volume, in atoms' volumes": 0.96, "log10 of D, in cm²/s": {"100 °C": {"r²SCAN": -36.6, "PBEsol": -37.6, "RPBE": -33.3, "spread": 4.3}, "300 °C": {"r²SCAN": -24.0, "PBEsol": -24.7, "RPBE": -21.9, "spread": 2.8}, "400 °C": {"r²SCAN": -20.5, "PBEsol": -21.1, "RPBE": -18.7, "spread": 2.4}}}, "Ti": {"set mainly, in r²SCAN at 300 °C, by the": "divacancy", "activation energy, eV": {"r²SCAN": 5.12, "PBEsol": 5.28, "RPBE": 4.62, "spread": "0.66 eV, or 13% of their mean size"}, "r²SCAN prefactor, cm²/s": 100.0, "r²SCAN activation volume, in atoms' volumes": 1.78, "log10 of D, in cm²/s": {"100 °C": {"r²SCAN": -67.0, "PBEsol": -69.1, "RPBE": -60.3, "spread": 8.8}, "300 °C": {"r²SCAN": -42.9, "PBEsol": -44.3, "RPBE": -38.5, "spread": 5.8}, "400 °C": {"r²SCAN": -36.2, "PBEsol": -37.4, "RPBE": -32.5, "spread": 4.9}}}, "whole formula units": {"set mainly, in r²SCAN at 300 °C, by the": "divacancy", "activation energy, eV": {"r²SCAN": 5.12, "PBEsol": 5.28, "RPBE": 4.62, "spread": "0.66 eV, or 13% of their mean size"}, "r²SCAN prefactor, cm²/s": 300.0, "r²SCAN activation volume, in atoms' volumes": 1.78, "log10 of D, in cm²/s": {"100 °C": {"r²SCAN": -66.6, "PBEsol": -68.7, "RPBE": -59.8, "spread": 8.9}, "300 °C": {"r²SCAN": -42.5, "PBEsol": -43.8, "RPBE": -38.0, "spread": 5.8}, "400 °C": {"r²SCAN": -35.8, "PBEsol": -36.9, "RPBE": -32.0, "spread": 4.9}}}}, "along c": {"each carrier's activation energy at its limiting saddle, eV": {"Si vacancy": {"r²SCAN": 1.18, "PBEsol": 1.32, "RPBE": 1.07}, "Ti vacancy": {"r²SCAN": 5.2, "PBEsol": 5.16, "RPBE": 4.62}, "divacancy": {"r²SCAN": 4.22, "PBEsol": 4.38, "RPBE": 3.79}, "Si interstitial": {"r²SCAN": 5.27, "PBEsol": 5.3, "RPBE": 4.95}, "Ti interstitial": {"r²SCAN": 7.21, "PBEsol": 7.03, "RPBE": 6.58}}, "Si": {"set mainly, in r²SCAN at 300 °C, by the": "Si vacancy", "activation energy, eV": {"r²SCAN": 1.18, "PBEsol": 1.32, "RPBE": 1.07, "spread": "0.26 eV, or 22% of their mean size"}, "r²SCAN prefactor, cm²/s": 0.003, "r²SCAN activation volume, in atoms' volumes": 0.81, "log10 of D, in cm²/s": {"100 °C": {"r²SCAN": -18.4, "PBEsol": -20.4, "RPBE": -16.9, "spread": 3.5}, "300 °C": {"r²SCAN": -12.9, "PBEsol": -14.2, "RPBE": -11.9, "spread": 2.3}, "400 °C": {"r²SCAN": -11.3, "PBEsol": -12.4, "RPBE": -10.5, "spread": 1.9}}}, "Ti": {"set mainly, in r²SCAN at 300 °C, by the": "divacancy", "activation energy, eV": {"r²SCAN": 4.22, "PBEsol": 4.38, "RPBE": 3.8, "spread": "0.58 eV, or 14% of their mean size"}, "r²SCAN prefactor, cm²/s": 6.0, "r²SCAN activation volume, in atoms' volumes": 1.58, "log10 of D, in cm²/s": {"100 °C": {"r²SCAN": -56.3, "PBEsol": -58.4, "RPBE": -50.5, "spread": 7.9}, "300 °C": {"r²SCAN": -36.4, "PBEsol": -37.7, "RPBE": -32.6, "spread": 5.1}, "400 °C": {"r²SCAN": -30.9, "PBEsol": -32.0, "RPBE": -27.7, "spread": 4.3}}}, "whole formula units": {"set mainly, in r²SCAN at 300 °C, by the": "divacancy", "activation energy, eV": {"r²SCAN": 4.22, "PBEsol": 4.38, "RPBE": 3.8, "spread": "0.58 eV, or 14% of their mean size"}, "r²SCAN prefactor, cm²/s": 20.0, "r²SCAN activation volume, in atoms' volumes": 1.58, "log10 of D, in cm²/s": {"100 °C": {"r²SCAN": -55.8, "PBEsol": -57.9, "RPBE": -50.1, "spread": 7.8}, "300 °C": {"r²SCAN": -35.9, "PBEsol": -37.2, "RPBE": -32.2, "spread": 5.0}, "400 °C": {"r²SCAN": -30.4, "PBEsol": -31.5, "RPBE": -27.2, "spread": 4.3}}}}}, "0.2 at.% more Si": {"along a": {"each carrier's activation energy at its limiting saddle, eV": {"Si vacancy": {"r²SCAN": 2.3, "PBEsol": 2.25, "RPBE": 2.01}, "Ti vacancy": {"r²SCAN": 4.23, "PBEsol": 4.02, "RPBE": 3.75}, "divacancy": {"r²SCAN": 3.73, "PBEsol": 3.84, "RPBE": 3.37}, "Si interstitial": {"r²SCAN": 4.62, "PBEsol": 4.7, "RPBE": 4.36}, "Ti interstitial": {"r²SCAN": 8.11, "PBEsol": 8.08, "RPBE": 7.39}}, "Si": {"set mainly, in r²SCAN at 300 °C, by the": "Si vacancy", "activation energy, eV": {"r²SCAN": 2.3, "PBEsol": 2.25, "RPBE": 2.01, "spread": "0.29 eV, or 13% of their mean size"}, "r²SCAN prefactor, cm²/s": 0.8, "r²SCAN activation volume, in atoms' volumes": 1.0, "log10 of D, in cm²/s": {"100 °C": {"r²SCAN": -31.2, "PBEsol": -30.5, "RPBE": -27.2, "spread": 4.0}, "300 °C": {"r²SCAN": -20.3, "PBEsol": -19.9, "RPBE": -17.8, "spread": 2.5}, "400 °C": {"r²SCAN": -17.3, "PBEsol": -17.0, "RPBE": -15.1, "spread": 2.2}}}, "Ti": {"set mainly, in r²SCAN at 300 °C, by the": "divacancy", "activation energy, eV": {"r²SCAN": 3.75, "PBEsol": 3.85, "RPBE": 3.39, "spread": "0.46 eV, or 13% of their mean size"}, "r²SCAN prefactor, cm²/s": 0.3, "r²SCAN activation volume, in atoms' volumes": 1.24, "log10 of D, in cm²/s": {"100 °C": {"r²SCAN": -51.2, "PBEsol": -52.5, "RPBE": -46.3, "spread": 6.2}, "300 °C": {"r²SCAN": -33.6, "PBEsol": -34.4, "RPBE": -30.3, "spread": 4.1}, "400 °C": {"r²SCAN": -28.7, "PBEsol": -29.4, "RPBE": -25.9, "spread": 3.5}}}, "whole formula units": {"set mainly, in r²SCAN at 300 °C, by the": "divacancy", "activation energy, eV": {"r²SCAN": 3.75, "PBEsol": 3.85, "RPBE": 3.39, "spread": "0.46 eV, or 13% of their mean size"}, "r²SCAN prefactor, cm²/s": 0.8, "r²SCAN activation volume, in atoms' volumes": 1.24, "log10 of D, in cm²/s": {"100 °C": {"r²SCAN": -50.7, "PBEsol": -52.0, "RPBE": -45.8, "spread": 6.2}, "300 °C": {"r²SCAN": -33.1, "PBEsol": -33.9, "RPBE": -29.9, "spread": 4.0}, "400 °C": {"r²SCAN": -28.2, "PBEsol": -28.9, "RPBE": -25.4, "spread": 3.5}}}}, "along b": {"each carrier's activation energy at its limiting saddle, eV": {"Si vacancy": {"r²SCAN": 3.12, "PBEsol": 3.27, "RPBE": 2.83}, "Ti vacancy": {"r²SCAN": 6.63, "PBEsol": 6.83, "RPBE": 6.13}, "divacancy": {"r²SCAN": 4.67, "PBEsol": 4.75, "RPBE": 4.21}, "Si interstitial": {"r²SCAN": 5.26, "PBEsol": 5.27, "RPBE": 4.96}, "Ti interstitial": {"r²SCAN": 9.38, "PBEsol": 9.23, "RPBE": 8.63}}, "Si": {"set mainly, in r²SCAN at 300 °C, by the": "Si vacancy", "activation energy, eV": {"r²SCAN": 3.13, "PBEsol": 3.28, "RPBE": 2.84, "spread": "0.44 eV, or 14% of their mean size"}, "r²SCAN prefactor, cm²/s": 6.0, "r²SCAN activation volume, in atoms' volumes": 1.33, "log10 of D, in cm²/s": {"100 °C": {"r²SCAN": -41.5, "PBEsol": -43.5, "RPBE": -37.6, "spread": 5.9}, "300 °C": {"r²SCAN": -26.7, "PBEsol": -28.1, "RPBE": -24.2, "spread": 3.9}, "400 °C": {"r²SCAN": -22.7, "PBEsol": -23.8, "RPBE": -20.5, "spread": 3.3}}}, "Ti": {"set mainly, in r²SCAN at 300 °C, by the": "divacancy", "activation energy, eV": {"r²SCAN": 4.67, "PBEsol": 4.75, "RPBE": 4.21, "spread": "0.54 eV, or 12% of their mean size"}, "r²SCAN prefactor, cm²/s": 7.0, "r²SCAN activation volume, in atoms' volumes": 1.41, "log10 of D, in cm²/s": {"100 °C": {"r²SCAN": -62.2, "PBEsol": -63.3, "RPBE": -56.0, "spread": 7.3}, "300 °C": {"r²SCAN": -40.2, "PBEsol": -40.9, "RPBE": -36.2, "spread": 4.7}, "400 °C": {"r²SCAN": -34.1, "PBEsol": -34.7, "RPBE": -30.7, "spread": 4.0}}}, "whole formula units": {"set mainly, in r²SCAN at 300 °C, by the": "divacancy", "activation energy, eV": {"r²SCAN": 4.67, "PBEsol": 4.75, "RPBE": 4.21, "spread": "0.54 eV, or 12% of their mean size"}, "r²SCAN prefactor, cm²/s": 20.0, "r²SCAN activation volume, in atoms' volumes": 1.41, "log10 of D, in cm²/s": {"100 °C": {"r²SCAN": -61.7, "PBEsol": -62.8, "RPBE": -55.5, "spread": 7.3}, "300 °C": {"r²SCAN": -39.7, "PBEsol": -40.4, "RPBE": -35.7, "spread": 4.7}, "400 °C": {"r²SCAN": -33.6, "PBEsol": -34.2, "RPBE": -30.2, "spread": 4.0}}}}, "along c": {"each carrier's activation energy at its limiting saddle, eV": {"Si vacancy": {"r²SCAN": 1.63, "PBEsol": 1.85, "RPBE": 1.47}, "Ti vacancy": {"r²SCAN": 4.3, "PBEsol": 4.1, "RPBE": 3.81}, "divacancy": {"r²SCAN": 3.77, "PBEsol": 3.85, "RPBE": 3.39}, "Si interstitial": {"r²SCAN": 4.82, "PBEsol": 4.77, "RPBE": 4.54}, "Ti interstitial": {"r²SCAN": 8.11, "PBEsol": 8.08, "RPBE": 7.39}}, "Si": {"set mainly, in r²SCAN at 300 °C, by the": "Si vacancy", "activation energy, eV": {"r²SCAN": 1.63, "PBEsol": 1.85, "RPBE": 1.47, "spread": "0.38 eV, or 23% of their mean size"}, "r²SCAN prefactor, cm²/s": 0.05, "r²SCAN activation volume, in atoms' volumes": 1.18, "log10 of D, in cm²/s": {"100 °C": {"r²SCAN": -23.3, "PBEsol": -26.3, "RPBE": -21.2, "spread": 5.1}, "300 °C": {"r²SCAN": -15.6, "PBEsol": -17.5, "RPBE": -14.2, "spread": 3.3}, "400 °C": {"r²SCAN": -13.5, "PBEsol": -15.1, "RPBE": -12.3, "spread": 2.8}}}, "Ti": {"set mainly, in r²SCAN at 300 °C, by the": "divacancy", "activation energy, eV": {"r²SCAN": 3.77, "PBEsol": 3.86, "RPBE": 3.39, "spread": "0.46 eV, or 13% of their mean size"}, "r²SCAN prefactor, cm²/s": 0.4, "r²SCAN activation volume, in atoms' volumes": 1.22, "log10 of D, in cm²/s": {"100 °C": {"r²SCAN": -51.4, "PBEsol": -52.5, "RPBE": -46.3, "spread": 6.2}, "300 °C": {"r²SCAN": -33.6, "PBEsol": -34.3, "RPBE": -30.3, "spread": 4.0}, "400 °C": {"r²SCAN": -28.7, "PBEsol": -29.3, "RPBE": -25.9, "spread": 3.4}}}, "whole formula units": {"set mainly, in r²SCAN at 300 °C, by the": "divacancy", "activation energy, eV": {"r²SCAN": 3.77, "PBEsol": 3.86, "RPBE": 3.39, "spread": "0.46 eV, or 13% of their mean size"}, "r²SCAN prefactor, cm²/s": 1.0, "r²SCAN activation volume, in atoms' volumes": 1.22, "log10 of D, in cm²/s": {"100 °C": {"r²SCAN": -50.9, "PBEsol": -52.0, "RPBE": -45.8, "spread": 6.2}, "300 °C": {"r²SCAN": -33.2, "PBEsol": -33.9, "RPBE": -29.8, "spread": 4.1}, "400 °C": {"r²SCAN": -28.2, "PBEsol": -28.8, "RPBE": -25.4, "spread": 3.4}}}}}, "0.2 at.% more Ti": {"along a": {"each carrier's activation energy at its limiting saddle, eV": {"Si vacancy": {"r²SCAN": 1.02, "PBEsol": 0.97, "RPBE": 0.84}, "Ti vacancy": {"r²SCAN": 6.8, "PBEsol": 6.58, "RPBE": 6.08}, "divacancy": {"r²SCAN": 5.02, "PBEsol": 5.12, "RPBE": 4.54}, "Si interstitial": {"r²SCAN": 5.91, "PBEsol": 5.98, "RPBE": 5.53}, "Ti interstitial": {"r²SCAN": 5.54, "PBEsol": 5.52, "RPBE": 5.05}}, "Si": {"set mainly, in r²SCAN at 300 °C, by the": "Si vacancy", "activation energy, eV": {"r²SCAN": 1.02, "PBEsol": 0.97, "RPBE": 0.84, "spread": "0.17 eV, or 19% of their mean size"}, "r²SCAN prefactor, cm²/s": 0.0005, "r²SCAN activation volume, in atoms' volumes": 0.25, "log10 of D, in cm²/s": {"100 °C": {"r²SCAN": -17.2, "PBEsol": -15.9, "RPBE": -14.9, "spread": 2.3}, "300 °C": {"r²SCAN": -12.3, "PBEsol": -11.3, "RPBE": -10.8, "spread": 1.5}, "400 °C": {"r²SCAN": -11.0, "PBEsol": -10.0, "RPBE": -9.8, "spread": 1.2}}}, "Ti": {"set mainly, in r²SCAN at 300 °C, by the": "divacancy", "activation energy, eV": {"r²SCAN": 5.04, "PBEsol": 5.13, "RPBE": 4.55, "spread": "0.57 eV, or 12% of their mean size"}, "r²SCAN prefactor, cm²/s": 500.0, "r²SCAN activation volume, in atoms' volumes": 1.99, "log10 of D, in cm²/s": {"100 °C": {"r²SCAN": -65.2, "PBEsol": -67.1, "RPBE": -58.6, "spread": 8.5}, "300 °C": {"r²SCAN": -41.6, "PBEsol": -43.0, "RPBE": -37.3, "spread": 5.7}, "400 °C": {"r²SCAN": -35.0, "PBEsol": -36.3, "RPBE": -31.3, "spread": 5.0}}}, "whole formula units": {"set mainly, in r²SCAN at 300 °C, by the": "divacancy", "activation energy, eV": {"r²SCAN": 5.04, "PBEsol": 5.13, "RPBE": 4.55, "spread": "0.57 eV, or 12% of their mean size"}, "r²SCAN prefactor, cm²/s": 1000.0, "r²SCAN activation volume, in atoms' volumes": 1.99, "log10 of D, in cm²/s": {"100 °C": {"r²SCAN": -64.8, "PBEsol": -66.7, "RPBE": -58.1, "spread": 8.6}, "300 °C": {"r²SCAN": -41.1, "PBEsol": -42.5, "RPBE": -36.8, "spread": 5.7}, "400 °C": {"r²SCAN": -34.6, "PBEsol": -35.8, "RPBE": -30.8, "spread": 5.0}}}}, "along b": {"each carrier's activation energy at its limiting saddle, eV": {"Si vacancy": {"r²SCAN": 1.83, "PBEsol": 1.99, "RPBE": 1.66}, "Ti vacancy": {"r²SCAN": 9.2, "PBEsol": 9.39, "RPBE": 8.47}, "divacancy": {"r²SCAN": 5.95, "PBEsol": 6.03, "RPBE": 5.38}, "Si interstitial": {"r²SCAN": 6.54, "PBEsol": 6.55, "RPBE": 6.13}, "Ti interstitial": {"r²SCAN": 6.81, "PBEsol": 6.67, "RPBE": 6.29}}, "Si": {"set mainly, in r²SCAN at 300 °C, by the": "Si vacancy", "activation energy, eV": {"r²SCAN": 1.84, "PBEsol": 2.0, "RPBE": 1.67, "spread": "0.33 eV, or 18% of their mean size"}, "r²SCAN prefactor, cm²/s": 0.003, "r²SCAN activation volume, in atoms' volumes": 0.58, "log10 of D, in cm²/s": {"100 °C": {"r²SCAN": -27.4, "PBEsol": -28.9, "RPBE": -25.3, "spread": 3.6}, "300 °C": {"r²SCAN": -18.7, "PBEsol": -19.5, "RPBE": -17.3, "spread": 2.2}, "400 °C": {"r²SCAN": -16.3, "PBEsol": -16.9, "RPBE": -15.1, "spread": 1.8}}}, "Ti": {"set mainly, in r²SCAN at 300 °C, by the": "divacancy", "activation energy, eV": {"r²SCAN": 5.95, "PBEsol": 6.03, "RPBE": 5.38, "spread": "0.65 eV, or 11% of their mean size"}, "r²SCAN prefactor, cm²/s": 10000.0, "r²SCAN activation volume, in atoms' volumes": 2.16, "log10 of D, in cm²/s": {"100 °C": {"r²SCAN": -76.2, "PBEsol": -77.9, "RPBE": -68.3, "spread": 9.6}, "300 °C": {"r²SCAN": -48.3, "PBEsol": -49.5, "RPBE": -43.1, "spread": 6.4}, "400 °C": {"r²SCAN": -40.5, "PBEsol": -41.6, "RPBE": -36.1, "spread": 5.5}}}, "whole formula units": {"set mainly, in r²SCAN at 300 °C, by the": "divacancy", "activation energy, eV": {"r²SCAN": 5.95, "PBEsol": 6.03, "RPBE": 5.38, "spread": "0.65 eV, or 11% of their mean size"}, "r²SCAN prefactor, cm²/s": 40000.0, "r²SCAN activation volume, in atoms' volumes": 2.16, "log10 of D, in cm²/s": {"100 °C": {"r²SCAN": -75.7, "PBEsol": -77.4, "RPBE": -67.8, "spread": 9.6}, "300 °C": {"r²SCAN": -47.8, "PBEsol": -49.0, "RPBE": -42.6, "spread": 6.4}, "400 °C": {"r²SCAN": -40.0, "PBEsol": -41.1, "RPBE": -35.6, "spread": 5.5}}}}, "along c": {"each carrier's activation energy at its limiting saddle, eV": {"Si vacancy": {"r²SCAN": 0.34, "PBEsol": 0.57, "RPBE": 0.3}, "Ti vacancy": {"r²SCAN": 6.87, "PBEsol": 6.66, "RPBE": 6.14}, "divacancy": {"r²SCAN": 5.06, "PBEsol": 5.13, "RPBE": 4.55}, "Si interstitial": {"r²SCAN": 6.1, "PBEsol": 6.05, "RPBE": 5.71}, "Ti interstitial": {"r²SCAN": 5.54, "PBEsol": 5.52, "RPBE": 5.05}}, "Si": {"set mainly, in r²SCAN at 300 °C, by the": "Si vacancy", "activation energy, eV": {"r²SCAN": 0.34, "PBEsol": 0.57, "RPBE": 0.3, "spread": "0.27 eV, or 66% of their mean size"}, "r²SCAN prefactor, cm²/s": 3e-05, "r²SCAN activation volume, in atoms' volumes": 0.43, "log10 of D, in cm²/s": {"100 °C": {"r²SCAN": -9.3, "PBEsol": -11.6, "RPBE": -8.9, "spread": 2.7}, "300 °C": {"r²SCAN": -7.5, "PBEsol": -9.0, "RPBE": -7.3, "spread": 1.7}, "400 °C": {"r²SCAN": -7.1, "PBEsol": -8.2, "RPBE": -6.9, "spread": 1.3}}}, "Ti": {"set mainly, in r²SCAN at 300 °C, by the": "divacancy", "activation energy, eV": {"r²SCAN": 5.06, "PBEsol": 5.14, "RPBE": 4.56, "spread": "0.57 eV, or 12% of their mean size"}, "r²SCAN prefactor, cm²/s": 600.0, "r²SCAN activation volume, in atoms' volumes": 1.96, "log10 of D, in cm²/s": {"100 °C": {"r²SCAN": -65.4, "PBEsol": -67.1, "RPBE": -58.6, "spread": 8.5}, "300 °C": {"r²SCAN": -41.7, "PBEsol": -42.9, "RPBE": -37.2, "spread": 5.7}, "400 °C": {"r²SCAN": -35.1, "PBEsol": -36.2, "RPBE": -31.2, "spread": 5.0}}}, "whole formula units": {"set mainly, in r²SCAN at 300 °C, by the": "divacancy", "activation energy, eV": {"r²SCAN": 5.06, "PBEsol": 5.14, "RPBE": 4.56, "spread": "0.57 eV, or 12% of their mean size"}, "r²SCAN prefactor, cm²/s": 2000.0, "r²SCAN activation volume, in atoms' volumes": 1.96, "log10 of D, in cm²/s": {"100 °C": {"r²SCAN": -65.0, "PBEsol": -66.7, "RPBE": -58.1, "spread": 8.6}, "300 °C": {"r²SCAN": -41.2, "PBEsol": -42.5, "RPBE": -36.7, "spread": 5.8}, "400 °C": {"r²SCAN": -34.6, "PBEsol": -35.8, "RPBE": -30.8, "spread": 5.0}}}}}}, "for reference, copper, calculated alike": {"set mainly, in r²SCAN at 300 °C, by the": "Cu vacancy", "activation energy, eV": {"r²SCAN": 1.96, "PBEsol": 2.07, "RPBE": 1.68, "spread": "0.39 eV, or 20% of their mean size"}, "r²SCAN prefactor, cm²/s": 0.05, "r²SCAN activation volume, in atoms' volumes": 0.83, "log10 of D, in cm²/s": {"100 °C": {"r²SCAN": -27.8, "PBEsol": -29.3, "RPBE": -24.1, "spread": 5.2}, "300 °C": {"r²SCAN": -18.6, "PBEsol": -19.5, "RPBE": -16.1, "spread": 3.4}, "400 °C": {"r²SCAN": -16.0, "PBEsol": -16.8, "RPBE": -13.9, "spread": 2.9}}}, "doubts": ["Some of these results are doubtful; see the notes after them."], "notes_on_the_results": {"doubts": ["It leaves out the Si antisite with a vacancy and Ti antisite with a vacancy, which could be faster.", "For the Ti vacancy: The potential's search left paths untried or unsettled that might be lower along b.", "For the divacancy: The potential's search left paths untried or unsettled that might be lower.", "For the Ti interstitial: The potential's search left paths untried or unsettled that might be lower."]}}